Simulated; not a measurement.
{"property": "how strain changes a point defect's energies", "host": "α-quartz", "formula": "SiO2", "defect": "an interstitial H", "symbol": "H_i", "method": "Plane-wave PAW DFT, in a supercell of 144 sites with one k-point away from Γ, Gaussian smearing of 0.01 eV and no symmetry, at 0 K and without vibrations, dispersion or spin–orbit coupling. Each charge starts from its own lowest site, structure and spin, which a search of many sites, rebonded shapes and random moves had found in r²SCAN and HSE06, without strain and with an older build. HSE06 relaxed the atoms to 0.005 eV/Å without strain, and to 0.01 at each strain of the series. DD-r²SCAN and r²SCAN each moved the atoms again, without strain. Each method has its own lattice and elastic constants, and its cutoff's middle is 510 eV in HSE06, 570 eV in DD-r²SCAN and 570 eV in r²SCAN. DD-r²SCAN is a dielectric-dependent global hybrid on r²SCAN, whose 41.7% of exact exchange is the inverse of r²SCAN's optical permittivity. G₀W₀ gives only the slope of the host's gap, on r²SCAN's orbitals and lattice and among 4×4×2 k-points, and warned that its gap or screening isn't converged. Each relaxed cell was searched for lower electronic states. A strained one starts from the unstrained structure and magnetic order, so another form may come lower under strain. Dipoles come from the stress less the perfect supercell's, averaged over the defect's own symmetry. Charged formation energies have Kumagai and Oba's correction, with r²SCAN's static permittivity and its slope in the strain. Their dipoles take the band edge's own slope, in place of the program's estimated offset.", "known_error": "Against measurements, and as a share of their mean size, HSE06 missed the volumes of 12 dopants in Si, Ge, GaAs and diamond by 20% on average, the pressure shifts of 16 levels in Si, Ge, GaAs and InP by 19%, and the traceless dipoles of 6 defects in Si and diamond by 26%, with every clear sign right. Most of those levels' shifts are largely the band's own. No other host was checked, and so no oxide or nitride.", "definitions": "Strain and stress are positive in tension. The conventional cell's a lies along x and its b in the plane of x and y, and tensors are listed as xx, yy, zz, yz, xz and xy. The elastic dipole is minus the formation energy's slope in the strain, with the atoms' chemical potentials fixed. The relaxation volume is that energy's slope in the pressure, where 1 Å³ is 6.24 meV/GPa. It's the crystal's change of volume at a fixed number of sites. An atom's listed neighbours are only its nearest, and may leave out bonds that are over about a tenth longer. A charged defect's values depend on where its electrons go, and have the Fermi level tied to the valence band's top unless they name the conduction band. Where a strain splits either edge, dipoles and slopes take its mean, while the series takes the highest valence state and the lowest conduction one. Under biaxial strain the crystal is a film on the named plane with a free face, and under uniaxial stress a bar along the named direction with free sides, both by linear elasticity. Slopes are for the printed orientation under each equivalent plane or direction. The series takes at each sign the one that lowers the energy most, as if the defect could turn. Each charge is oriented and turned by itself, so the difference of two charges' printed slopes needn't be a level's. The values hold only for the printed form and its copies under the host's symmetry. Any form on an unlike site or along an unlike bond wasn't strained, though it can lie close in energy and have slopes of the other sign.", "notes": ["In this host relaxation volumes, and the slopes that follow from them, can depend on the supercell's size. In r²SCAN a larger supercell changed 5 of 14 tested states' relaxation volumes in this host by 12 to 26%.", "A charged state's volume from the pressure series' energies is rough in this host. A level that involves a strongly relaxed state can depend on the cell. ", "At a biaxial strain of +2% in HSE06, the charge -1 may have changed its form, as an atom moved 0.53 Å.", "In HSE06 the relaxation volume of the charge +1 is -2.3 Å³ by the energies at the two pressures, against -1.2 by the stress, so it's unsure or changes quickly with the volume."], "host_crystal": {"space_group": "P3_221", "a_b_c_Å": {"HSE06": [4.982, 4.982, 5.467], "DD-r²SCAN": [4.904, 4.904, 5.392], "r²SCAN": [4.919, 4.919, 5.416]}, "volume_per_atom_Å3": {"HSE06": 13.06, "DD-r²SCAN": 12.48, "r²SCAN": 12.61}, "bulk_modulus_GPa": {"HSE06": 32, "DD-r²SCAN": 36, "r²SCAN": 38}, "elastic_constants_in_HSE06_GPa": {"C11": 87, "C12": -3, "C13": 7, "C14": 20, "C24": -20, "C33": 94, "C44": 55, "C56": 20, "C66": 45}, "band_gap_eV": {"HSE06": 7.7, "DD-r²SCAN": 10.63, "r²SCAN": 6.61}, "gap_under_pressure_meV_per_GPa": {"HSE06": 105.0, "DD-r²SCAN": 129.0, "r²SCAN": 93.1, "G₀W₀": 77.2}, "dipole_to_add_per_unit_charge_for_the_conduction_band_in_HSE06_eV": [3.5, 3.5, 3.0, 0.0, 0.0, 0.0]}, "states": [{"charge": 1, "net_spin_μB": 0, "structure_in_HSE06": {"point_group_within_0.1_Å": "1", "in_words": "One H lies between the sites, with 1 O at 0.99 Å. The host's other largest moves are O by 0.37 Å and O by 0.30 Å.", "nearest_atoms_Å": ["H 0.00 0.00 0.00", "O -0.01 -0.99 -0.08", "O -0.01 1.99 0.10"]}, "Bader_charges_and_volumes_in_HSE06": "H +0.68 e and 1.7 Å³; the perfect host's O -1.68 e and 18.2 Å³; the perfect host's Si +3.35 e and 2.7 Å³", "elastic_dipole_eV": {"HSE06": [0.2, -1.0, 0.2, -0.6, -0.1, -0.2], "DD-r²SCAN": [0.1, -1.3, 0.2, -0.7, -0.3, -0.2], "r²SCAN": [0.4, -1.4, 0.4, -0.5, -0.3, -0.1]}, "relaxation_volume_Å3": {"HSE06": -1.2, "DD-r²SCAN": -1.7, "r²SCAN": -1.1}, "relaxation_volume_with_the_Fermi_level_at_the_conduction_band_Å3": {"HSE06": 15.6, "DD-r²SCAN": 19.0, "r²SCAN": 13.9}, "slopes_of_the_formation_energy": {"meV_per_%_of_biaxial_strain": {"(0 0 1)": {"HSE06": 9, "DD-r²SCAN": 12, "r²SCAN": 11}}, "meV_per_%_of_strain_under_uniaxial_stress": {"[1 0 0]": {"HSE06": -4, "DD-r²SCAN": -6, "r²SCAN": -8}, "[1 1 0]": {"HSE06": 9, "DD-r²SCAN": 11, "r²SCAN": 11}, "[0 1 0]": {"HSE06": 8, "DD-r²SCAN": 10, "r²SCAN": 11}}}}, {"charge": -1, "net_spin_μB": 0, "structure_in_HSE06": {"point_group_within_0.1_Å": "1", "in_words": "One H lies between the sites, with 1 Si at 1.52 Å. The host's other largest moves are O by 0.37 Å and Si by 0.36 Å.", "nearest_atoms_Å": ["H 0.00 0.00 0.00", "Si -0.37 1.35 -0.58", "O -0.26 0.68 -2.13"]}, "Bader_charges_and_volumes_in_HSE06": "H -0.72 e and 9.3 Å³", "elastic_dipole_eV": {"HSE06": [8.6, -1.1, 4.2, 3.6, -0.8, 0.5], "DD-r²SCAN": [8.5, -0.8, 4.5, 4.6, -0.9, 0.1], "r²SCAN": [7.7, -0.4, 4.5, 4.6, -1.0, -0.1]}, "relaxation_volume_Å3": {"HSE06": 19.4, "DD-r²SCAN": 18.0, "r²SCAN": 16.4}, "relaxation_volume_with_the_Fermi_level_at_the_conduction_band_Å3": {"HSE06": 2.6, "DD-r²SCAN": -2.7, "r²SCAN": 1.5}, "slopes_of_the_formation_energy": {"meV_per_%_of_biaxial_strain": {"(0 0 1)": {"HSE06": -68, "DD-r²SCAN": -70, "r²SCAN": -63}}, "meV_per_%_of_strain_under_uniaxial_stress": {"[1 0 0]": {"HSE06": -70, "DD-r²SCAN": -64, "r²SCAN": -57}, "[1 1 0]": {"HSE06": -21, "DD-r²SCAN": -17, "r²SCAN": -13}, "[0 1 0]": {"HSE06": -7, "DD-r²SCAN": -9, "r²SCAN": -9}}}}], "levels": [{"transition": "(+1/-1)", "above_the_valence_band_eV": {"HSE06": 5.06, "DD-r²SCAN": 6.89, "r²SCAN": 4.2}, "growth_of_its_distance_from_the_valence_band_meV_per_GPa": {"HSE06": 64, "DD-r²SCAN": 61, "r²SCAN": 54}, "growth_of_its_distance_from_the_conduction_band_meV_per_GPa": {"HSE06": 41, "DD-r²SCAN": 68, "r²SCAN": 39}}], "agreement_of_the_methods": "Each of the defect's volumes and slopes has 3 methods. Of the 13 that aren't close to zero, they differ on the sign of 1 (the volume of the charge -1 at the conduction band), and their range is a median 27% of the largest size. They agree on the order of the charges' volumes.", "series_in_HSE06": {"hydrostatic_pressure": {"volume_change_%": [-1.5, 0.0, 1.5], "pressure_GPa": [0.52, 0.0, -0.45], "band_gap_eV": [7.754, 7.702, 7.649], "charge_+1": {"change_in_formation_energy_meV": [-5, 0, 9], "the_same_at_the_conduction_band_meV": [47, 0, -44], "mean_distance_from_H_to_its_1_nearest_O_Å": [0.99, 0.989, 0.987]}, "charge_-1": {"change_in_formation_energy_meV": [57, 0, -62], "mean_distance_from_H_to_its_1_nearest_Si_Å": [1.515, 1.518, 1.519]}, "(+1/-1)_above_the_valence_band_eV": [5.094, 5.063, 5.027]}, "biaxial_strain_on_(0 0 1)": {"strain_%": [-2.0, -1.0, 0.0, 1.0, 2.0], "stress_GPa": [-1.82, -0.88, 0.0, 0.78, 1.53], "volume_change_per_unit_strain": 1.85, "band_gap_eV": [7.834, 7.768, 7.702, 7.633, 7.55], "rise_of_the_valence_top_beyond_its_mean_slope_meV": [-1, -1, 0, 4, 21], "charge_+1": {"change_in_formation_energy_meV": [-25, -12, 0, 13, 40], "the_same_at_the_conduction_band_meV": [107, 54, 0, -56, -112], "mean_distance_from_H_to_its_1_nearest_O_Å": [0.994, 0.991, 0.989, 0.986, 0.984]}, "charge_-1": {"change_in_formation_energy_meV": [125, 64, 0, -78, -195], "mean_distance_from_H_to_its_1_nearest_Si_Å": [1.51, 1.514, 1.518, 1.519, 1.516]}, "(+1/-1)_above_the_valence_band_eV": [5.138, 5.101, 5.063, 5.017, 4.945]}, "uniaxial_stress_along_[1 0 0]_unless_another_is_named": {"strain_%": [-1.0, 0.0, 1.0], "stress_GPa": [-0.8, 0.0, 0.8], "volume_change_per_unit_strain": 0.89, "band_gap_eV": [7.733, 7.702, 7.657], "rise_of_the_valence_top_beyond_its_mean_slope_meV": [0, 0, 13], "charge_+1": {"direction": ["[1 1 0]", null, "[1 0 0]"], "change_in_formation_energy_meV": [-11, 0, 11], "the_same_at_the_conduction_band_meV": [20, 0, -34], "mean_distance_from_H_to_its_1_nearest_O_Å": [0.99, 0.989, 0.988]}, "charge_-1": {"direction": ["[0 1 0]", null, "[1 0 0]"], "change_in_formation_energy_meV": [10, 0, -91], "mean_distance_from_H_to_its_1_nearest_Si_Å": [1.516, 1.518, 1.518]}, "(+1/-1)_above_the_valence_band_eV": [5.073, 5.063, 5.012]}}, "run_times": ["HSE06 relaxation and search for lower states of the perfect supercell, in the DFT code (144 atoms): 24 s on one H200.", "HSE06 relaxation and search for lower states, in the DFT code, 2 runs (145 atoms): 23 to 38 s each on one H200.", "HSE06 relaxations and searches for lower states under strain of the perfect supercell, in the DFT code, 2 runs (144 atoms): 36 to 37 s each on one H100.", "HSE06 relaxations and searches for lower states under strain of the perfect supercell, in the DFT code, 3 runs (144 atoms): 38 to 68 s each on one H200.", "HSE06 relaxations and searches for lower states under strain, in the DFT code (145 atoms): 152 s on one H200.", "HSE06 relaxations and searches for lower states under strain, in the DFT code (145 atoms): 160 s on one H100.", "DD-r²SCAN relaxation and search for lower states of the perfect supercell, in the DFT code (144 atoms): 47 s on one H200.", "DD-r²SCAN relaxation and search for lower states, in the DFT code, 2 runs (145 atoms): 35 to 51 s each on one H200.", "r²SCAN relaxation and search for lower states of the perfect supercell, in the DFT code (144 atoms): 97 s on 8 vCPUs (AMD EPYC).", "r²SCAN relaxation and search for lower states, in the DFT code, 2 runs (145 atoms): 86 to 87 s each on 8 vCPUs (AMD EPYC)."]}